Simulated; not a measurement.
{"formula": "Sc2Mn3", "space_group": "Cmce", "property": "magnetic ground state among collinear orders", "method": {"name": "r²SCAN", "program": "dft", "known_error": "On metals of V to Ni other than oxides and halides in our tests, it told rightly whether a magnet has a net moment or is an antiferromagnet in 82 of 96, made strong magnets' net moments 14% too large on average, and gave moments to 13 of 22 that have no magnetic order. Its competing phases and elements may have used any of our builds. Put on one zero, their energies agreed within 0.13 meV per atom in nine of ten, but about one magnetic run in fifty ended in another state."}, "notes": ["The moments are spins alone, and a site's is that within a sphere whose radius is about 0.4 of its atom's shortest bond.", "A label such as Mn1 counts that element's sites, in the structure's order.", "Plain r²SCAN's moments in the antiferromagnetic metals that we tested were about right where the measured ones are large, but 1 to 2 μB too high where those are about 2 μB or less. Plain r²SCAN also gives moments, small or large, to many metals that have no magnetic order.", "r²SCAN's large moments on Mn made several metals' volumes over 5% too large in our tests."], "caution": "Some of these results are doubtful; see the notes after them.", "structure": {"cell": {"a": 5.444, "b": 9.336, "c": 7.208}, "sites": [["Sc", "8f", 0, 0.1615, 0.402], ["Mn", "4a", 0, 0, 0], ["Mn", "8e", 0.25, 0.4085, 0.25]], "relaxed_in": "r²SCAN", "starting_structure": "a guess, made by putting other elements into a known structure and scaling its cell"}, "values": {"magnetic_order": "antiferromagnetic", "kind_of_order_is_decided_in_this_method": true, "net_moment_μB_per_formula_unit": 0.0, "site_moments_μB": {"Mn1": [3.14, -3.14], "Mn2": [3.25, -3.25]}, "list_of_orders": [{"order": "the ground state's order (spins opposed in all of the Mn1–Mn2 pairs at 2.38 Å, none of the Mn2–Mn2 pairs at 2.75 Å, none of the Mn1–Mn2 pairs at 4.51 Å and all at 4.56 Å)", "energy_meV_per_magnetic_atom": -92}, {"order": "spins opposed in all of the Mn1–Mn2 pairs at 2.38 Å, none of the Mn2–Mn2 pairs at 2.75 Å, all of the Mn1–Mn2 pairs at 4.51 Å and all at 4.56 Å", "energy_meV_per_magnetic_atom": 0}, {"order": "spins opposed in half of the Mn1–Mn2 pairs at 2.38 Å, none of the Mn2–Mn2 pairs at 2.75 Å, half of the Mn1–Mn2 pairs at 4.51 Å and half at 4.56 Å", "energy_meV_per_magnetic_atom": 38}]}, "ground_state": {"method": "r²SCAN", "program": "dft", "energy_above_hull_meV_per_atom": 150}, "notes_on_the_results": {"notes": ["By their coarse meshes of k-points, the list's energies can be several meV off.", "Spins are opposed in all of the Mn1–Mn2 pairs at 2.41 Å and in none of the Mn2–Mn2 pairs at 2.72 Å.", "This is the lowest state found from 18 collinear starts. The list's distances and energies, per Mn, are from rougher runs with fewer k-points, on the structure relaxed from parallel spins. With the two compared states relaxed and with the full k-points, this state lies 99 meV per Mn below the state that parallel spins led to. Some spins of a parallel start turned over by themselves, so there is no relaxed parallel state to compare with. The list leaves out further states, from +41 up."]}}